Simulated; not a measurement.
{"material": "P4₂/mnm RuO₂(100) on Pm-3m SrZrO₃(100)", "family": "metals on semiconductors and insulators", "design": {"substrate": "SrZrO3 Pm-3m", "film": "RuO2", "fit": 1}, "method": "One abrupt interface between two stoichiometric slabs in vacuum, at 0 K, with the film strained to the substrate. Indices are on the axes of each space group's standard setting. Each crystal was relaxed beforehand in r²SCAN+rVV10 in VASP. The learned potential PET-MAD ranked its faces and endings, and with D3 chose the arrangement, and but for magnetic metals and some other magnets set the film's thinning and inner displacements and each slab's far face, which DFT holds as they are. r²SCAN+rVV10 in our DFT code (PAW, 480 eV, dipole correction) relaxed up to 6 Å on each side of the interface, and the same atoms of each slab alone, for up to three pairs of endings. The values are those of the pair with the highest work of separation less the cost of its two cuts, which is the potential's less what the bare slabs gain in DFT. Band edges are those of the unstrained bulk crystals in HSE06, plus any spin–orbit shift from r²SCAN in VASP, lined up by the atoms' potentials in each slab's middle, and followed to the interface along any field there.", "check_against_measurements": {"summary": "The barriers were compared with published measurements on 249 pairs, whatever face was measured and with a pair's two barriers related by its measured gap, and were 0.45 eV off for electrons and 0.53 for holes (root mean square), with the largest misses on wide gaps. Their differences between two substrates under one metal beat predicting none, though for electrons only narrowly without the gaps of over 5 eV, but those between two metals on one substrate didn't: they were 0.44 eV off against 0.38, though 70% of those measured at 0.2 eV or more had the right sign. The works were compared with those of 62 pairs, mostly from liquid drops on ceramics or glass and then raised by 28% (the median by which the solid metals' calculated surface energies exceed their liquids' measured surface tensions), and were 0.76 J/m² too high on average, most of all on nitrides, SiC and diamond, and their differences were worse than predicting none (1.04 against 0.54 J/m²). The dipole is unchecked. Where two metals' barriers were calculated to differ by 0.65 eV or more, the measured difference was typically a third of that, so a ranking of metals is the calculation's, and may not hold in real contacts. The 25 electron barriers that were calculated at 0.6 eV or less, with 1.5 eV or more for holes, were 0.5 eV too low on average. About a fifth of the library was added after this comparison: most of its magnets, ordered alloys and semimetals, every crystal of over 24 atoms, and those with Pr, Nd or a noble gas. Eleven electron barriers with those metals, seven of them Cr's, were then 0.77 eV off, or 0.43 without Cr on BN, which was 2.2 eV too low. Three more were stopped unfinished.", "properties": {"electron barrier": {"bar": "missed, with an error in a change of substrate of 0.63 eV, against a bar of 0.40 and 1.31 for predicting no change", "least_change_taken_as_resolved": "0.65 eV"}, "hole barrier": {"bar": "missed, with an error in a change of substrate of 0.80 eV, against a bar of 0.40 and 1.71 for predicting no change", "least_change_taken_as_resolved": "0.8 eV"}}, "failed": {"a barrier's change between two metals on one substrate": "an error of 0.44 eV, against a bar of 0.40 and 0.38 for predicting no change", "work of separation": "an error in a change of 1.04 J/m², against a bar of 0.45 and 0.54 for predicting no change"}}, "known_limit": "Against measurements of liquid metals on crystals with a gap, this method's works of separation did worse than predicting no change. They are those of ideal, clean faces, and can be many times the measured ones, above all on diamond, SiC and nitrides.", "warnings": ["Nothing tests how far the two crystals would react in time, or whether this interface could be grown. Other faces, endings or oxygen contents can give very different values."], "substrate": {"formula": "SrZrO3", "space_group": "Pm-3m", "lattice_lengths_A": [4.14, 4.14, 4.14], "face": "(100)", "cells_in_the_ending": 1, "outer_planes_before_relaxing": "ZrO₂, SrO at 2.1 Å", "on_the_relaxed_bare_face": "each element's outermost atom lies at a depth of 0.0 Å for O, 0.4 Å for Zr and 2.3 Å for Sr", "hse06_gap_eV": 4.85, "r2scan_rvv10_gap_without_spin_orbit_coupling_eV": 3.9, "spin_orbit_coupling_included": true, "bare_ionisation_energy_eV": 6.15, "bare_electron_affinity_eV": 1.3}, "film": {"formula": "RuO2", "space_group": "P4_2/mnm", "lattice_lengths_A": [4.469, 4.469, 3.11], "face": "(100)", "cells_in_the_ending": 1, "outer_planes_before_relaxing": "O, Ru at 0.9 Å, O at 1.7 Å, O at 2.2 Å", "on_the_relaxed_bare_face": "each element's outermost atom lies at a depth of 0.0 Å for O and 1.0 Å for Ru", "note": "The lattice lengths are the unstrained crystal's, and the bare levels the strained film's.", "bare_work_function_eV": 5.79}, "fit": "6 cells of RuO₂(100) on 5 of SrZrO₃(100), with [001] along [012], in 85.7 Å² and 233 atoms; the film is strained by +3.6% and −0.8% in the plane and −2.8% along its normal", "values": {"electron_barrier_eV": 2.88, "hole_barrier_eV": 1.97, "work_of_separation_J_per_m2": 1.27, "shortest_distance_across_A": 2.01, "interface_dipole_eV": 1.62}, "standard_errors": {}, "definitions": {"electron_barrier_eV": "The substrate's conduction edge less the Fermi level.", "hole_barrier_eV": "The Fermi level less the substrate's valence edge.", "work_of_separation_J_per_m2": "The energy to part the interface into two relaxed slabs, with the film still strained.", "shortest_distance_across_A": "The shortest distance between an atom of the substrate and one of the film.", "interface_dipole_eV": "How far joining raises the film's levels against the substrate's, from where a common vacuum level puts them."}, "search": ["the learned potential PET-MAD, with D3's dispersion, relaxed 32 placings of 2 pairs of endings, and has a work of separation of 1.27 J/m² for this one", "SrZrO₃ ends, before relaxing and in one cell of its face, in ZrO₂, SrO at 2.1 Å", "RuO₂ ends, before relaxing and in one cell of its face, in O, Ru at 0.9 Å, O at 1.7 Å, O at 2.2 Å"], "other_endings": ["in the same DFT with SrZrO₃ ending in SrO, ZrO₂ at 2.1 Å, which ranks 0.24 J/m² behind: electron barrier 2.66 eV, hole barrier 2.19 eV, dipole +2.73 eV and work of separation 1.00 J/m², with a bare ionisation energy of 5.25 eV for SrZrO₃ and Ru–O nearest across (its joined cell's furthest atom, of O, moved 1.54 Å; less sure, for a rearranged joined cell and the start of a reaction or of mixing)"], "bonding": "shortest distance across 2.01 Å (Ru–O, the film's atom first); contacts within 1.17 times their covalent radii and 0.7 Å of both atoms' shortest: Ru–O 4.7 per nm² at 2.01–2.11 Å, O–Zr 7.0 per nm² at 2.07–2.81 Å", "structure": {"cell_A": [[4.14, 8.28, 0.0], [-8.28, 4.14, 0.0], [0.0, 0.0, 46.08]], "symbols": "Sr O Zr O O Sr O Zr O O Sr O Zr O O Sr O Zr O O Sr O Zr O O Sr O Zr O O Sr O Zr O O Sr O Zr O O Sr O Zr O O Sr O Zr O O Sr O Zr O O Sr O Zr O O Sr O Zr O O Sr O Zr O O Sr O Zr O O Sr O Zr O O Sr O Zr O O Sr O Zr O O Sr O Zr O O Sr O Zr O O Sr O Zr O O Sr O Zr O O Sr O Zr O O Sr O Zr O O Sr O Zr O O O Ru O O Ru O O Ru O O Ru O O Ru O O Ru O O Ru O O Ru O O Ru O O Ru O O Ru O O Ru O O Ru O O Ru O O Ru O O Ru O O Ru O O Ru O O Ru O O Ru O O Ru O O Ru O O Ru O O Ru O O Ru O O Ru O O Ru O O Ru O O Ru O O Ru O O Ru O O Ru O O Ru O O Ru O O Ru O O Ru O", "substrate_atoms": 125, "positions_from_the_learned_potential_A": [[-4.13, 4.15, 6.9], [-2.09, 6.19, 6.59], [-2.07, 6.21, 8.62], [-4.14, 6.2, 8.67], [-2.07, 4.14, 8.67], [-4.14, 4.14, 10.81], [-2.07, 6.21, 10.75], [-2.07, 6.21, 12.8], [-4.14, 6.21, 12.8], [-2.07, 4.14, 12.8], [-4.14, 4.14, 14.87], [-2.07, 6.21, 14.87], [-2.07, 6.21, 16.94], [-4.14, 6.21, 16.94], [-2.07, 4.14, 16.94], [-4.14, 4.14, 19.01], [-2.07, 6.21, 19.01], [-2.1, 6.24, 21.12], [-4.14, 6.12, 20.81], [-2.03, 4.13, 21.2], [-4.09, 4.2, 22.9], [-2.59, 6.36, 23.17], [-2.1, 6.3, 25.18], [-4.18, 6.88, 25.75], [-2.18, 4.06, 24.47], [-4.13, 8.29, 6.9], [-2.09, 10.33, 6.59], [-2.07, 10.35, 8.62], [-4.14, 10.34, 8.67], [-2.07, 8.28, 8.67], [-4.14, 8.28, 10.81], [-2.07, 10.35, 10.75], [-2.07, 10.35, 12.8], [-4.14, 10.35, 12.8], [-2.07, 8.28, 12.8], [-4.14, 8.28, 14.87], [-2.07, 10.35, 14.87], [-2.07, 10.35, 16.94], [-4.14, 10.35, 16.94], [-2.07, 8.28, 16.94], [-4.14, 8.28, 19.01], [-2.07, 10.35, 19.01], [-2.1, 10.4, 21.08], [-4.14, 10.13, 20.91], [-1.89, 8.3, 21.13], [-3.97, 8.54, 23.35], [-2.36, 10.68, 23.17], [-1.74, 10.4, 25.14], [-3.86, 10.27, 25.38], [-1.86, 8.4, 24.77], [-8.27, 4.15, 6.9], [-6.23, 6.19, 6.59], [-6.21, 6.21, 8.62], [-0.0, 2.06, 8.67], [-6.21, 4.14, 8.67], [-4.14, 12.42, 10.81], [-6.21, 6.21, 10.75], [-6.21, 6.21, 12.8], [0.0, 2.07, 12.8], [-6.21, 4.14, 12.8], [0.0, 0.0, 14.87], [-6.21, 6.21, 14.87], [-6.21, 6.21, 16.94], [0.0, 2.07, 16.94], [-6.21, 4.14, 16.94], [0.0, 0.0, 19.01], [-6.21, 6.21, 19.01], [-6.19, 6.22, 21.06], [-0.01, 2.09, 21.11], [-6.42, 4.14, 20.85], [-8.16, 4.27, 23.11], [-5.98, 5.78, 23.09], [-6.24, 6.38, 25.04], [-0.04, 2.04, 24.77], [-5.86, 4.29, 25.68], [0.01, 4.15, 6.9], [2.05, 6.19, 6.59], [2.07, 6.21, 8.62], [-0.0, 6.2, 8.67], [2.07, 4.14, 8.67], [-0.0, 4.14, 10.81], [2.07, 6.21, 10.75], [2.07, 6.21, 12.8], [0.0, 6.21, 12.8], [2.07, 4.14, 12.8], [0.0, 4.14, 14.87], [2.07, 6.21, 14.87], [2.07, 6.21, 16.94], [0.0, 6.21, 16.94], [2.07, 4.14, 16.94], [0.0, 4.14, 19.01], [2.07, 6.21, 19.01], [2.1, 6.22, 21.09], [-0.01, 6.16, 21.28], [1.99, 4.13, 21.14], [-0.1, 4.11, 23.05], [2.43, 6.65, 23.15], [1.92, 6.17, 25.06], [-0.06, 6.07, 24.6], [2.02, 4.18, 24.41], [0.01, 8.29, 6.9], [-2.09, 2.05, 6.59], [-2.07, 2.07, 8.62], [-0.0, 10.34, 8.67], [2.07, 8.28, 8.67], [-0.0, 8.28, 10.81], [-2.07, 2.07, 10.75], [-2.07, 2.07, 12.8], [0.0, 10.35, 12.8], [2.07, 8.28, 12.8], [0.0, 8.28, 14.87], [-2.07, 2.07, 14.87], [-2.07, 2.07, 16.94], [0.0, 10.35, 16.94], [2.07, 8.28, 16.94], [0.0, 8.28, 19.01], [-2.07, 2.07, 19.01], [-2.08, 2.01, 21.07], [-4.16, 2.26, 21.06], [1.97, 8.25, 20.73], [0.01, 8.21, 23.05], [-2.0, 1.41, 23.04], [-2.2, 2.13, 24.93], [-4.13, 2.13, 24.18], [1.64, 8.14, 25.77], [-0.76, 2.11, 39.49], [-0.98, 0.49, 38.53], [0.59, 1.43, 37.67], [-2.21, 1.11, 37.25], [-2.28, 2.87, 36.34], [-7.87, 3.94, 35.44], [-0.98, 2.22, 35.06], [-0.91, 0.46, 34.16], [0.53, 1.47, 33.25], [-2.23, 1.12, 32.9], [-2.31, 2.88, 31.96], [-7.9, 3.95, 31.15], [-0.97, 2.22, 30.69], [-0.87, 0.45, 29.82], [0.66, 1.39, 29.05], [-2.1, 1.13, 28.42], [-2.26, 2.99, 27.81], [-4.01, 12.27, 27.05], [-4.9, 4.18, 39.49], [-5.12, 2.56, 38.53], [-3.55, 3.5, 37.67], [-6.35, 3.18, 37.25], [-6.42, 4.94, 36.34], [-3.73, 1.87, 35.44], [-5.12, 4.29, 35.06], [-5.05, 2.53, 34.16], [-3.61, 3.54, 33.25], [-6.37, 3.19, 32.9], [-6.43, 4.93, 32.0], [-3.78, 1.9, 31.06], [-5.21, 4.28, 30.61], [-0.96, 10.77, 29.68], [-3.68, 3.56, 28.87], [-2.2, 11.26, 28.18], [-6.55, 4.86, 27.57], [-3.6, 1.99, 26.67], [2.0, 7.63, 39.49], [1.78, 6.01, 38.53], [3.35, 6.95, 37.67], [0.55, 6.63, 37.25], [0.48, 8.39, 36.34], [-5.11, 9.46, 35.44], [1.78, 7.74, 35.06], [1.85, 5.98, 34.16], [3.29, 6.99, 33.25], [0.53, 6.64, 32.9], [0.46, 8.42, 31.97], [-5.12, 9.48, 31.17], [1.78, 7.76, 30.69], [1.9, 5.97, 29.85], [3.39, 6.9, 29.05], [0.71, 6.67, 28.48], [0.58, 8.43, 27.49], [2.58, 5.42, 26.89], [-2.14, 9.7, 39.49], [-2.36, 8.08, 38.53], [-0.79, 9.02, 37.67], [-3.59, 8.7, 37.25], [-3.66, 10.46, 36.34], [-0.97, 7.39, 35.44], [-2.36, 9.81, 35.06], [-2.29, 8.05, 34.16], [-0.85, 9.06, 33.25], [-3.61, 8.71, 32.9], [-3.67, 10.48, 32.0], [-1.01, 7.43, 31.09], [-2.41, 9.85, 30.65], [-2.28, 8.12, 29.74], [-0.72, 9.01, 28.85], [-3.5, 8.68, 28.28], [-4.01, 10.44, 27.39], [-0.9, 7.26, 26.81], [0.62, 4.87, 39.49], [0.4, 3.25, 38.53], [1.97, 4.19, 37.67], [-0.83, 3.87, 37.25], [-0.9, 5.63, 36.34], [-6.49, 6.7, 35.44], [0.4, 4.98, 35.06], [0.47, 3.22, 34.16], [1.91, 4.23, 33.25], [-0.85, 3.88, 32.9], [-0.92, 5.65, 31.97], [-6.47, 6.69, 31.16], [0.41, 4.98, 30.71], [0.56, 3.18, 29.87], [2.07, 4.17, 29.05], [-0.72, 3.87, 28.61], [-0.89, 5.72, 27.93], [-6.72, 6.79, 27.0], [-3.52, 6.94, 39.49], [-3.74, 5.32, 38.53], [-2.17, 6.26, 37.67], [-4.97, 5.94, 37.25], [-5.04, 7.7, 36.34], [-2.35, 4.63, 35.44], [-3.74, 7.05, 35.06], [-3.67, 5.29, 34.16], [-2.23, 6.3, 33.25], [-4.99, 5.95, 32.9], [-5.03, 7.71, 32.01], [-2.41, 4.65, 31.09], [-3.78, 7.11, 30.64], [-3.74, 5.32, 29.78], [-2.22, 6.32, 29.01], [-4.93, 5.89, 28.33], [-5.1, 7.74, 27.56], [-2.13, 4.75, 26.85]], "relaxed_positions_A": [[-4.13, 4.15, 6.9], [-2.09, 6.19, 6.59], [-2.07, 6.21, 8.62], [-4.14, 6.2, 8.67], [-2.07, 4.14, 8.67], [-4.14, 4.14, 10.81], [-2.07, 6.21, 10.75], [-2.07, 6.21, 12.8], [-4.14, 6.21, 12.8], [-2.07, 4.14, 12.8], [-4.14, 4.14, 14.87], [-2.07, 6.21, 14.87], [-2.07, 6.21, 16.94], [-4.14, 6.21, 16.94], [-2.07, 4.14, 16.94], [-4.14, 4.14, 19.01], [-2.07, 6.21, 19.01], [-2.1, 6.24, 21.1], [-4.14, 6.13, 20.82], [-2.03, 4.14, 21.2], [-4.08, 4.19, 22.88], [-2.61, 6.36, 23.17], [-2.1, 6.31, 25.14], [-4.19, 6.91, 25.81], [-2.15, 4.06, 24.44], [-4.13, 8.29, 6.9], [-2.09, 10.33, 6.59], [-2.07, 10.35, 8.62], [-4.14, 10.34, 8.67], [-2.07, 8.28, 8.67], [-4.14, 8.28, 10.81], [-2.07, 10.35, 10.75], [-2.07, 10.35, 12.8], [-4.14, 10.35, 12.8], [-2.07, 8.28, 12.8], [-4.14, 8.28, 14.87], [-2.07, 10.35, 14.87], [-2.07, 10.35, 16.94], [-4.14, 10.35, 16.94], [-2.07, 8.28, 16.94], [-4.14, 8.28, 19.01], [-2.07, 10.35, 19.01], [-2.09, 10.4, 21.07], [-4.15, 10.14, 20.95], [-1.91, 8.3, 21.15], [-3.98, 8.55, 23.3], [-2.37, 10.7, 23.17], [-1.76, 10.41, 25.11], [-3.86, 10.3, 25.4], [-1.88, 8.4, 24.76], [-8.27, 4.15, 6.9], [-6.23, 6.19, 6.59], [-6.21, 6.21, 8.62], [-0.0, 2.06, 8.67], [-6.21, 4.14, 8.67], [-4.14, 12.42, 10.81], [-6.21, 6.21, 10.75], [-6.21, 6.21, 12.8], [0.0, 2.07, 12.8], [-6.21, 4.14, 12.8], [0.0, 0.0, 14.87], [-6.21, 6.21, 14.87], [-6.21, 6.21, 16.94], [0.0, 2.07, 16.94], [-6.21, 4.14, 16.94], [0.0, 0.0, 19.01], [-6.21, 6.21, 19.01], [-6.19, 6.22, 21.05], [-0.01, 2.09, 21.13], [-6.4, 4.14, 20.87], [-8.18, 4.26, 23.05], [-5.96, 5.77, 23.1], [-6.27, 6.36, 25.02], [-0.04, 2.03, 24.77], [-5.86, 4.3, 25.75], [0.01, 4.15, 6.9], [2.05, 6.19, 6.59], [2.07, 6.21, 8.62], [-0.0, 6.2, 8.67], [2.07, 4.14, 8.67], [0.0, 4.14, 10.81], [2.07, 6.21, 10.75], [2.07, 6.21, 12.8], [0.0, 6.21, 12.8], [2.07, 4.14, 12.8], [0.0, 4.14, 14.87], [2.07, 6.21, 14.87], [2.07, 6.21, 16.94], [0.0, 6.21, 16.94], [2.07, 4.14, 16.94], [0.0, 4.14, 19.01], [2.07, 6.21, 19.01], [2.1, 6.22, 21.08], [-0.01, 6.16, 21.3], [1.99, 4.13, 21.16], [-0.09, 4.13, 23.03], [2.42, 6.65, 23.18], [1.94, 6.16, 25.08], [-0.06, 6.08, 24.63], [2.03, 4.17, 24.42], [0.01, 8.29, 6.9], [-2.09, 2.05, 6.59], [-2.07, 2.07, 8.62], [-0.0, 10.34, 8.67], [2.07, 8.28, 8.67], [0.0, 8.28, 10.81], [-2.07, 2.07, 10.75], [-2.07, 2.07, 12.8], [0.0, 10.35, 12.8], [2.07, 8.28, 12.8], [0.0, 8.28, 14.87], [-2.07, 2.07, 14.87], [-2.07, 2.07, 16.94], [0.0, 10.35, 16.94], [2.07, 8.28, 16.94], [0.0, 8.28, 19.01], [-2.07, 2.07, 19.01], [-2.08, 2.02, 21.06], [-4.15, 2.24, 21.09], [1.97, 8.25, 20.75], [0.02, 8.22, 23.03], [-2.01, 1.41, 23.05], [-2.2, 2.13, 24.92], [-4.13, 2.14, 24.19], [1.63, 8.12, 25.83], [-0.76, 2.09, 39.49], [-0.98, 0.47, 38.52], [0.59, 1.41, 37.66], [-2.21, 1.09, 37.25], [-2.28, 2.85, 36.34], [-7.88, 3.92, 35.44], [-0.98, 2.2, 35.05], [-0.91, 0.44, 34.16], [0.53, 1.45, 33.24], [-2.23, 1.1, 32.89], [-2.31, 2.86, 31.97], [-7.91, 3.93, 31.14], [-0.98, 2.21, 30.71], [-0.88, 0.44, 29.82], [0.66, 1.37, 29.06], [-2.14, 1.17, 28.44], [-2.27, 3.06, 27.81], [-3.99, 12.26, 27.09], [-4.9, 4.16, 39.49], [-5.12, 2.54, 38.52], [-3.55, 3.48, 37.66], [-6.35, 3.16, 37.25], [-6.42, 4.92, 36.34], [-3.74, 1.85, 35.44], [-5.12, 4.27, 35.05], [-5.05, 2.51, 34.16], [-3.61, 3.52, 33.24], [-6.37, 3.17, 32.89], [-6.43, 4.92, 32.01], [-3.78, 1.88, 31.06], [-5.21, 4.27, 30.63], [-0.96, 10.77, 29.71], [-3.68, 3.54, 28.91], [-2.21, 11.25, 28.25], [-6.54, 4.83, 27.62], [-3.59, 2.0, 26.7], [2.0, 7.61, 39.49], [1.78, 5.99, 38.52], [3.35, 6.93, 37.66], [0.55, 6.61, 37.25], [0.48, 8.37, 36.34], [-5.12, 9.44, 35.44], [1.78, 7.72, 35.05], [1.85, 5.96, 34.16], [3.29, 6.97, 33.24], [0.53, 6.62, 32.89], [0.45, 8.39, 31.97], [-5.13, 9.46, 31.14], [1.76, 7.75, 30.7], [1.89, 5.94, 29.84], [3.35, 6.92, 29.03], [0.71, 6.69, 28.48], [0.59, 8.44, 27.52], [2.62, 5.37, 26.9], [-2.14, 9.68, 39.49], [-2.36, 8.06, 38.52], [-0.79, 9.0, 37.66], [-3.59, 8.68, 37.25], [-3.66, 10.44, 36.34], [-0.98, 7.37, 35.44], [-2.36, 9.79, 35.05], [-2.29, 8.03, 34.16], [-0.85, 9.04, 33.24], [-3.61, 8.69, 32.89], [-3.68, 10.46, 32.01], [-1.02, 7.4, 31.08], [-2.4, 9.83, 30.67], [-2.3, 8.09, 29.76], [-0.74, 9.0, 28.88], [-3.54, 8.67, 28.33], [-3.98, 10.4, 27.43], [-0.89, 7.27, 26.85], [0.62, 4.85, 39.49], [0.4, 3.23, 38.52], [1.97, 4.17, 37.66], [-0.83, 3.85, 37.25], [-0.9, 5.61, 36.34], [-6.5, 6.68, 35.44], [0.4, 4.96, 35.05], [0.47, 3.2, 34.16], [1.91, 4.21, 33.24], [-0.85, 3.86, 32.89], [-0.93, 5.63, 31.98], [-6.49, 6.68, 31.16], [0.41, 4.97, 30.73], [0.57, 3.17, 29.87], [2.06, 4.13, 29.03], [-0.67, 3.85, 28.6], [-0.9, 5.7, 27.92], [-6.69, 6.73, 27.01], [-3.52, 6.92, 39.49], [-3.74, 5.3, 38.52], [-2.17, 6.24, 37.66], [-4.97, 5.92, 37.25], [-5.04, 7.68, 36.34], [-2.36, 4.61, 35.44], [-3.74, 7.03, 35.05], [-3.67, 5.27, 34.16], [-2.23, 6.28, 33.24], [-4.99, 5.93, 32.89], [-5.05, 7.69, 32.01], [-2.41, 4.63, 31.09], [-3.79, 7.08, 30.66], [-3.73, 5.3, 29.81], [-2.24, 6.3, 29.01], [-4.94, 5.83, 28.35], [-5.07, 7.67, 27.57], [-2.15, 4.78, 26.81]], "largest_force_eV_per_A": 0.071}, "run_times": ["structure search with the learned potential PET-MAD and D3 (233 atoms): 835 s on 16 vCPUs (AMD EPYC).", "r²SCAN+rVV10 potentials and edges of a bulk crystal in our DFT code (5 atoms): 4 s on 16 vCPUs (AMD EPYC).", "HSE06 band edges of a bulk crystal in our DFT code (5 atoms): 7 s on 16 vCPUs (AMD EPYC).", "r²SCAN+rVV10 relaxation of a slab in our DFT code, 6 runs (108 to 233 atoms): 115 to 2,752 s each on 16 vCPUs (Intel Xeon).", "r²SCAN+rVV10 single point of a slab in our DFT code, 2 runs (233 atoms): 368 to 403 s each on 60 vCPUs (AMD EPYC, Intel Xeon).", "r²SCAN+rVV10 single point of a slab in our DFT code, 3 runs (108 to 125 atoms): 152 to 326 s each on 16 vCPUs (Intel Xeon)."]}